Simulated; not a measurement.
{"series": "The (110) films of IrAl (CsCl type)", "what_changes": "the thickness", "about": "These values are gathered from the members' own records, and the series may have further members that aren't given here. A pair of members is compared in the methods that have both. The methods disagree on it if two put it in opposite orders, each by more than any stated margin, and it's otherwise too close to tell if one is within that margin. Signs are counted likewise. A percentage is null where the mean size is within the margin. Agreement between methods doesn't show that they're right.", "quantities": [{"quantity": "the ballistic conductance per area along [001], in 1/(fΩ m²)", "methods_and_checks": [{"for": ["0.21 nm, of AlIr"], "about": "Plane-wave DFT in VASP, for perfect, free-standing cuts through the crystal, relaxed in r²SCAN in their shortest repeat, and scaled to each other method's lattice. Sizes are nominal. The ballistic conductance counts the open channels at 300 K, and isn't a resistivity. It hasn't been checked against measurements."}, {"for": ["0.42 nm, of Al2Ir2", "0.64 nm, of Al3Ir3", "0.85 nm, of Al4Ir4", "1.06 nm, of Al5Ir5", "1.48 nm, of Al7Ir7", "1.91 nm, of Al9Ir9", "2.33 nm, of Al11Ir11", "2.96 nm, of Al14Ir14", "4.02 nm, of Al19Ir19", "5.08 nm, of Al24Ir24"], "about": "Plane-wave DFT in VASP, for perfect, free-standing cuts through the crystal, relaxed in r²SCAN in their shortest repeat, and scaled to each other method's lattice. PBEsol+SOC has spin–orbit coupling. Sizes are nominal. The ballistic conductance counts the open channels at 300 K, and isn't a resistivity. It hasn't been checked against measurements."}], "members": [{"member": "0.21 nm, of AlIr", "note": "It has moments in r²SCAN, unlike the bulk in these runs. r²SCAN tends to overestimate a metal's moments, so they may be too large or spurious.", "r²SCAN": 1.44, "PBEsol": 1.91, "RPBE": 1.48}, {"member": "0.42 nm, of Al2Ir2", "r²SCAN": 1.03, "PBEsol": 1.04, "RPBE": 1.0, "PBEsol+SOC": 1.05}, {"member": "0.64 nm, of Al3Ir3", "r²SCAN": 1.07, "PBEsol": 1.08, "RPBE": 1.05, "PBEsol+SOC": 1.05}, {"member": "0.85 nm, of Al4Ir4", "r²SCAN": 0.843, "PBEsol": 0.858, "RPBE": 0.829, "PBEsol+SOC": 0.827}, {"member": "1.06 nm, of Al5Ir5", "r²SCAN": 0.791, "PBEsol": 0.802, "RPBE": 0.777, "PBEsol+SOC": 0.745}, {"member": "1.48 nm, of Al7Ir7", "r²SCAN": 0.589, "PBEsol": 0.6, "RPBE": 0.583, "PBEsol+SOC": 0.578}, {"member": "1.91 nm, of Al9Ir9", "r²SCAN": 0.482, "PBEsol": 0.489, "RPBE": 0.478, "PBEsol+SOC": 0.48}, {"member": "2.33 nm, of Al11Ir11", "r²SCAN": 0.446, "PBEsol": 0.457, "RPBE": 0.446, "PBEsol+SOC": 0.43}, {"member": "2.96 nm, of Al14Ir14", "r²SCAN": 0.415, "PBEsol": 0.428, "RPBE": 0.419, "PBEsol+SOC": 0.402}, {"member": "4.02 nm, of Al19Ir19", "r²SCAN": 0.393, "PBEsol": 0.405, "RPBE": 0.396, "PBEsol+SOC": 0.37}, {"member": "5.08 nm, of Al24Ir24", "r²SCAN": 0.376, "PBEsol": 0.384, "RPBE": 0.377, "PBEsol+SOC": 0.358}], "agreement": {"margin": 0.01, "all methods": {"on_each_member's_sign": {"agree": 11, "disagree": 0}, "on_each_pair's_order": {"agree": 54, "disagree": 0, "too_close_to_tell": 1}}, "PBEsol against r²SCAN": {"on_each_member's_sign": {"agree": 11, "disagree": 0}, "on_each_pair's_order": {"agree": 55, "disagree": 0}, "mean_difference": 0.0525, "mean_absolute_difference_as_percent_of_the_mean_size": 7.3, "mean_absolute_difference_in_changes_between_members_as_percent_of_their_mean_size": 21.5}, "RPBE against r²SCAN": {"on_each_member's_sign": {"agree": 11, "disagree": 0}, "on_each_pair's_order": {"agree": 55, "disagree": 0}, "mean_difference": -0.00364, "mean_absolute_difference_as_percent_of_the_mean_size": 1.7, "mean_absolute_difference_in_changes_between_members_as_percent_of_their_mean_size": 4.9}, "PBEsol+SOC against r²SCAN": {"on_each_member's_sign": {"agree": 10, "disagree": 0}, "on_each_pair's_order": {"agree": 44, "disagree": 0, "too_close_to_tell": 1}, "mean_difference": -0.0145, "mean_absolute_difference_as_percent_of_the_mean_size": 2.9, "mean_absolute_difference_in_changes_between_members_as_percent_of_their_mean_size": 5.7}}}, {"quantity": "the ballistic conductance per area along [1-10], in 1/(fΩ m²)", "methods_and_checks": [{"for": ["0.21 nm, of AlIr"], "about": "Plane-wave DFT in VASP, for perfect, free-standing cuts through the crystal, relaxed in r²SCAN in their shortest repeat, and scaled to each other method's lattice. Sizes are nominal. The ballistic conductance counts the open channels at 300 K, and isn't a resistivity. It hasn't been checked against measurements."}, {"for": ["0.42 nm, of Al2Ir2", "0.64 nm, of Al3Ir3", "0.85 nm, of Al4Ir4", "1.06 nm, of Al5Ir5", "1.48 nm, of Al7Ir7", "1.91 nm, of Al9Ir9", "2.33 nm, of Al11Ir11", "2.96 nm, of Al14Ir14", "4.02 nm, of Al19Ir19", "5.08 nm, of Al24Ir24"], "about": "Plane-wave DFT in VASP, for perfect, free-standing cuts through the crystal, relaxed in r²SCAN in their shortest repeat, and scaled to each other method's lattice. PBEsol+SOC has spin–orbit coupling. Sizes are nominal. The ballistic conductance counts the open channels at 300 K, and isn't a resistivity. It hasn't been checked against measurements."}], "members": [{"member": "0.21 nm, of AlIr", "note": "It has moments in r²SCAN, unlike the bulk in these runs. r²SCAN tends to overestimate a metal's moments, so they may be too large or spurious.", "r²SCAN": 1.43, "PBEsol": 1.5, "RPBE": 1.41}, {"member": "0.42 nm, of Al2Ir2", "r²SCAN": 1.36, "PBEsol": 1.37, "RPBE": 1.33, "PBEsol+SOC": 1.14}, {"member": "0.64 nm, of Al3Ir3", "r²SCAN": 0.849, "PBEsol": 0.859, "RPBE": 0.83, "PBEsol+SOC": 0.602}, {"member": "0.85 nm, of Al4Ir4", "r²SCAN": 0.581, "PBEsol": 0.591, "RPBE": 0.571, "PBEsol+SOC": 0.439}, {"member": "1.06 nm, of Al5Ir5", "r²SCAN": 0.529, "PBEsol": 0.548, "RPBE": 0.528, "PBEsol+SOC": 0.381}, {"member": "1.48 nm, of Al7Ir7", "r²SCAN": 0.344, "PBEsol": 0.356, "RPBE": 0.344, "PBEsol+SOC": 0.286}, {"member": "1.91 nm, of Al9Ir9", "r²SCAN": 0.263, "PBEsol": 0.279, "RPBE": 0.274, "PBEsol+SOC": 0.25}, {"member": "2.33 nm, of Al11Ir11", "r²SCAN": 0.255, "PBEsol": 0.272, "RPBE": 0.266, "PBEsol+SOC": 0.248}, {"member": "2.96 nm, of Al14Ir14", "r²SCAN": 0.259, "PBEsol": 0.279, "RPBE": 0.272, "PBEsol+SOC": 0.249}, {"member": "4.02 nm, of Al19Ir19", "r²SCAN": 0.261, "PBEsol": 0.268, "RPBE": 0.262, "PBEsol+SOC": 0.247}, {"member": "5.08 nm, of Al24Ir24", "r²SCAN": 0.253, "PBEsol": 0.267, "RPBE": 0.266, "PBEsol+SOC": 0.253}], "agreement": {"margin": 0.009, "all methods": {"on_each_member's_sign": {"agree": 11, "disagree": 0}, "on_each_pair's_order": {"agree": 45, "disagree": 0, "too_close_to_tell": 10}}, "PBEsol against r²SCAN": {"on_each_member's_sign": {"agree": 11, "disagree": 0}, "on_each_pair's_order": {"agree": 46, "disagree": 0, "too_close_to_tell": 9}, "mean_difference": 0.0186, "mean_absolute_difference_as_percent_of_the_mean_size": 3.2, "mean_absolute_difference_in_changes_between_members_as_percent_of_their_mean_size": 3.1}, "RPBE against r²SCAN": {"on_each_member's_sign": {"agree": 11, "disagree": 0}, "on_each_pair's_order": {"agree": 45, "disagree": 0, "too_close_to_tell": 10}, "mean_difference": -0.00282, "mean_absolute_difference_as_percent_of_the_mean_size": 2.0, "mean_absolute_difference_in_changes_between_members_as_percent_of_their_mean_size": 3.7}, "PBEsol+SOC against r²SCAN": {"on_each_member's_sign": {"agree": 10, "disagree": 0}, "on_each_pair's_order": {"agree": 35, "disagree": 0, "too_close_to_tell": 10}, "mean_difference": -0.0859, "mean_absolute_difference_as_percent_of_the_mean_size": 17.3, "mean_absolute_difference_in_changes_between_members_as_percent_of_their_mean_size": 29.1}}}, {"quantity": "the excess energy over the bulk and any surplus element, for the nominal surface, as a mean of both faces, in J/m²", "methods_and_checks": [{"for": ["0.21 nm, of AlIr"], "about": "Plane-wave DFT in VASP, for perfect, free-standing cuts through the crystal, relaxed in r²SCAN in their shortest repeat, and scaled to each other method's lattice. Sizes are nominal. The ballistic conductance counts the open channels at 300 K, and isn't a resistivity. It hasn't been checked against measurements."}, {"for": ["0.42 nm, of Al2Ir2", "0.64 nm, of Al3Ir3", "0.85 nm, of Al4Ir4", "1.06 nm, of Al5Ir5", "1.48 nm, of Al7Ir7", "1.91 nm, of Al9Ir9", "2.33 nm, of Al11Ir11", "2.96 nm, of Al14Ir14", "4.02 nm, of Al19Ir19", "5.08 nm, of Al24Ir24"], "about": "Plane-wave DFT in VASP, for perfect, free-standing cuts through the crystal, relaxed in r²SCAN in their shortest repeat, and scaled to each other method's lattice. PBEsol+SOC has spin–orbit coupling. Sizes are nominal. The ballistic conductance counts the open channels at 300 K, and isn't a resistivity. It hasn't been checked against measurements."}], "members": [{"member": "0.21 nm, of AlIr", "note": "It has moments in r²SCAN, unlike the bulk in these runs. r²SCAN tends to overestimate a metal's moments, so they may be too large or spurious.", "r²SCAN": 2.3, "PBEsol": 2.39, "RPBE": 1.91}, {"member": "0.42 nm, of Al2Ir2", "r²SCAN": 2.38, "PBEsol": 2.44, "RPBE": 1.97}, {"member": "0.64 nm, of Al3Ir3", "r²SCAN": 2.2, "PBEsol": 2.25, "RPBE": 1.81}, {"member": "0.85 nm, of Al4Ir4", "r²SCAN": 2.13, "PBEsol": 2.18, "RPBE": 1.74}, {"member": "1.06 nm, of Al5Ir5", "r²SCAN": 2.07, "PBEsol": 2.12, "RPBE": 1.69}, {"member": "1.48 nm, of Al7Ir7", "r²SCAN": 1.99, "PBEsol": 2.04, "RPBE": 1.62}, {"member": "1.91 nm, of Al9Ir9", "r²SCAN": 1.97, "PBEsol": 2.02, "RPBE": 1.6}, {"member": "2.33 nm, of Al11Ir11", "r²SCAN": 1.97, "PBEsol": 2.02, "RPBE": 1.6}, {"member": "2.96 nm, of Al14Ir14", "r²SCAN": 1.97, "PBEsol": 2.02, "RPBE": 1.6}, {"member": "4.02 nm, of Al19Ir19", "r²SCAN": 1.97, "PBEsol": 2.02, "RPBE": 1.6}, {"member": "5.08 nm, of Al24Ir24", "r²SCAN": 1.97, "PBEsol": 2.02, "RPBE": 1.6}], "agreement": {"margin": 0.03, "all methods": {"on_each_member's_sign": {"agree": 11, "disagree": 0}, "on_each_pair's_order": {"agree": 40, "disagree": 0, "too_close_to_tell": 15}}, "PBEsol against r²SCAN": {"on_each_member's_sign": {"agree": 11, "disagree": 0}, "on_each_pair's_order": {"agree": 40, "disagree": 0, "too_close_to_tell": 15}, "mean_difference": 0.0545, "mean_absolute_difference_as_percent_of_the_mean_size": 2.6, "mean_absolute_difference_in_changes_between_members_as_percent_of_their_mean_size": 5.4}, "RPBE against r²SCAN": {"on_each_member's_sign": {"agree": 11, "disagree": 0}, "on_each_pair's_order": {"agree": 40, "disagree": 0, "too_close_to_tell": 15}, "mean_difference": -0.38, "mean_absolute_difference_as_percent_of_the_mean_size": 18.2, "mean_absolute_difference_in_changes_between_members_as_percent_of_their_mean_size": 8.7}}}]}